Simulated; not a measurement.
{"series": "Adsorption of SiH(NMe2)3 on α-Al₂O₃(0001)", "what_changes": "how the surface is ended", "about": "These values are gathered from the members' own records, and the series may have further members that aren't given here. A pair of members is compared in the methods that have both. The methods disagree on it if two put it in opposite orders, each by more than any stated margin, and it's otherwise too close to tell if one is within that margin. Signs are counted likewise. A percentage is null where the mean size is within the margin. Agreement between methods doesn't show that they're right.", "quantities": [{"quantity": "adsorption energy, in eV", "methods_and_checks": ["Plane-wave PAW DFT, with one adsorbate in a periodic slab's cell. A learned potential proposed the poses, r²SCAN+rVV10 relaxed the best, and the other functionals took its lowest structure, which they relaxed again on metals and left as it was elsewhere, so another form may be lower in them. Each value is for the lowest structure found in which the adsorbate stays whole, counted from the clean slab and the free adsorbate, and is negative for binding. A member that reacted in every start, or in effect in its lowest structure, is missing. Reactions weren't searched for and no barrier was calculated, so a member with no remark on a lower product may be only metastable too. Members can also differ in their cell, as each one's coverage shows, and unlike surfaces in their slab's thickness and in how fully they're ended."], "members": [{"member": "bare α-Al₂O₃(0001)", "note": "0.7 per nm²; N bonded to the surface's Al at 2.02 Å; its class is unchecked against measurements", "r²SCAN+rVV10": -2.47, "rev-vdW-DF2": -2.16, "RPBE-D3": -2.23, "HSE06-D3": -2.67, "ωB97M-V": -2.56}, {"member": "fluorinated α-Al₂O₃(0001), with 15.3 bridging F per nm²", "note": "0.7 per nm²; no bond to the surface; its class is unchecked against measurements", "r²SCAN+rVV10": -0.49, "rev-vdW-DF2": -0.42, "RPBE-D3": -0.5, "HSE06-D3": -0.6, "ωB97M-V": -0.54}, {"member": "hydroxylated α-Al₂O₃(0001), with 15.3 bridging OH per nm²", "note": "0.7 per nm²; hydrogen-bonded; its class is unchecked against measurements", "r²SCAN+rVV10": -0.87, "rev-vdW-DF2": -0.77, "RPBE-D3": -0.9, "HSE06-D3": -0.99, "ωB97M-V": -0.9}], "agreement": {"margin": 0.05, "all methods": {"on_each_member's_sign": {"agree": 3, "disagree": 0}, "on_each_pair's_order": {"agree": 3, "disagree": 0}}, "rev-vdW-DF2 against r²SCAN+rVV10": {"on_each_member's_sign": {"agree": 3, "disagree": 0}, "on_each_pair's_order": {"agree": 3, "disagree": 0}, "mean_difference": 0.16, "mean_absolute_difference_as_percent_of_the_mean_size": 12.5, "mean_absolute_difference_in_changes_between_members_as_percent_of_their_mean_size": 12.1}, "RPBE-D3 against r²SCAN+rVV10": {"on_each_member's_sign": {"agree": 3, "disagree": 0}, "on_each_pair's_order": {"agree": 3, "disagree": 0}, "mean_difference": 0.0667, "mean_absolute_difference_as_percent_of_the_mean_size": 7.3, "mean_absolute_difference_in_changes_between_members_as_percent_of_their_mean_size": 13.6}, "HSE06-D3 against r²SCAN+rVV10": {"on_each_member's_sign": {"agree": 3, "disagree": 0}, "on_each_pair's_order": {"agree": 3, "disagree": 0}, "mean_difference": -0.143, "mean_absolute_difference_as_percent_of_the_mean_size": 11.2, "mean_absolute_difference_in_changes_between_members_as_percent_of_their_mean_size": 4.5}, "ωB97M-V against r²SCAN+rVV10": {"on_each_member's_sign": {"agree": 3, "disagree": 0}, "on_each_pair's_order": {"agree": 3, "disagree": 0}, "mean_difference": -0.0567, "mean_absolute_difference_as_percent_of_the_mean_size": 4.4, "mean_absolute_difference_in_changes_between_members_as_percent_of_their_mean_size": 3.0}}}]}